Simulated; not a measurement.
{"formula": "Fr4HgAs2", "space_group": "R-3m", "property": "effective masses", "method": {"name": "r²SCAN+rVV10 without spin–orbit coupling or phonons, as the bare bands' conductivity masses, averaged over each edge's carriers at 300 K", "program": "The DFT code and BoltzTraP2 26.3.1"}, "notes": ["A carrier's mass is the harmonic mean over directions.", "The distance to the next band is the least at one k-point, among the states within 0.1 eV of the edge.", "Coordinates of k are in the reciprocal axes of the conventional cell.", "The remaining notes are on the crystal's structure and ground state.", "Nearly all the compounds of Fr from which the hull is built are copies of like elements' compounds, so a missing competing phase is likelier than usual."], "caution": "Some of these results are doubtful; see the notes after them.", "structure": {"cell": {"a": 6.319, "c": 29.293}, "sites": [["Fr", "6c", 0, 0, 0.2081], ["Fr", "6c", 0, 0, 0.3781], ["Hg", "3a", 0, 0, 0], ["As", "6c", 0, 0, 0.085]], "relaxed_in": "r²SCAN+rVV10", "starting_structure": "a guess, made by putting other elements into another crystal's structure, with its cell estimated from like compounds, by learned potentials and a fit to DFT's volumes"}, "values": {"electron_mass_mₑ": 0.24, "electron_masses_by_direction_mₑ": {"in the ab plane": 0.24, "along c": 0.25}, "electron_density_of_states_mass_mₑ": 0.23, "effective_density_of_conduction_states_at_300_K_per_cm3": 2.8e+18, "conduction_bottom_at": "Γ", "distance_to_the_next_conduction_band_eV": 1.33, "hole_mass_mₑ": 1.1, "hole_density_of_states_mass_mₑ": 2.1, "effective_density_of_valence_states_at_300_K_per_cm3": 7.7e+19, "valence_top_at": "zone-boundary point k = (0.5, 0, 0.5)", "distance_to_the_next_valence_band_eV": 0.32}, "ground_state": {"method": "r²SCAN+rVV10", "program": "dft", "energy_above_hull_meV_per_atom": 0, "magnetic_order": "none"}, "notes_on_the_results": {"notes": ["The gap of these bands, 0.47 eV, is well under HSE06's with spin–orbit coupling, 0.82, so a light band's mass is probably too light.", "The remaining notes are on the crystal's structure and ground state.", "In r²SCAN+rVV10, a gap as narrow as this crystal's is often half the real one, or less."], "on_the_method": {"known_error": "These bands' gap is far from HSE06's, which our tests don't cover, and a light band's mass can then be off by a factor of two or more."}}, "run_times": {"this_property": ["r²SCAN+rVV10 single point with band energies, 2 runs (7 atoms, 108 k-points): 24 s (bands at 28 k-points) and 43 s (bands at 34 k-points) on 4 vCPUs.", "r²SCAN+rVV10 single point with band energies, 4 runs (7 atoms, 108 k-points): from 21 s to 36 s (both of those: bands at 320 k-points) on 16 vCPUs, summing to 1.9 min.", "BoltzTraP2, band interpolation and Boltzmann transport (7 atoms, 3 bands, 326 irreducible k-points): 8 s on 4 vCPUs (Intel Xeon).", "Together these used 35 vCPU-minutes."]}}